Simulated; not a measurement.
{"formula": "Fr2ThF6", "space_group": "Immm", "property": "effective masses", "method": {"name": "r²SCAN without spin–orbit coupling or phonons, as the bare bands' conductivity masses, averaged over each edge's carriers at 300 K", "program": "The DFT code and BoltzTraP2 26.3.1"}, "notes": ["A carrier's mass is the harmonic mean over directions.", "The distance to the next band is the least at one k-point, among the states within 0.1 eV of the edge.", "In reality an actinide's 5f bands are much changed by spin–orbit coupling and by correlation, which are left out, so the figures for any edge that is made of them are only a rough guide.", "Coordinates of k are in the reciprocal axes of the conventional cell.", "The remaining notes are on the crystal's structure and ground state.", "Nearly all the compounds of Fr from which the hull is built are copies of like elements' compounds, so a missing competing phase is likelier than usual.", "The gap of a halide in r²SCAN is typically 25 to 35% too narrow, by our tests.", "With spin–orbit coupling a gap in r²SCAN is usually too narrow, so it needn't be nearer the real one than the gap without."], "caution": "Some of these results are doubtful; see the notes after them.", "structure": {"cell": {"a": 4.225, "b": 7.08, "c": 13.698}, "sites": [["Fr", "4i", 0, 0, 0.3336], ["Th", "2a", 0, 0, 0], ["F", "4h", 0, 0.3241, 0.5], ["F", "8l", 0, 0.198, 0.1302]], "relaxed_in": "r²SCAN", "starting_structure": "a guess, made by putting other elements into another crystal's structure, with its cell estimated from like compounds, by learned potentials and a fit to DFT's volumes"}, "values": {"electron_mass_mₑ": 0.46, "electron_masses_by_direction_mₑ": {"along a": 0.42, "along c": 0.45, "along b": 0.53}, "electron_density_of_states_mass_mₑ": 0.46, "effective_density_of_conduction_states_at_300_K_per_cm3": 7.8e+18, "conduction_bottom_at": "Γ", "distance_to_the_next_conduction_band_eV": 0.81, "hole_mass_mₑ": 6.5, "hole_masses_by_direction_mₑ": {"along a": 3.9, "along b": 6.0, "along c": 27}, "hole_density_of_states_mass_mₑ": 11, "effective_density_of_valence_states_at_300_K_per_cm3": 9.3e+20, "valence_top_at": "zone-boundary point k = (0.5, 0, 0.5)", "distance_to_the_next_valence_band_eV": 0.0}, "ground_state": {"method": "r²SCAN", "program": "dft", "energy_above_hull_meV_per_atom": 15, "magnetic_order": "none"}, "notes_on_the_results": {"notes": ["The remaining notes are on the crystal's structure and ground state.", "The crystal lies 15 meV per atom above another structure of this formula, one built by analogy with a form of Rb₂ThF₆, in space group P-62m."], "on_the_method": {"known_error": "We have no test on bands as narrow as its holes', whose masses depend strongly on the functional, and whose real carriers often hop as small polarons."}}, "run_times": {"this_property": ["r²SCAN single point with band energies, 3 runs (9 atoms, 48 k-points): from 17 s (bands at 1 k-point) to 23 s (bands at 51 k-points) on 4 vCPUs (Intel Xeon), summing to 59 s.", "r²SCAN single point with band energies, 4 runs (9 atoms, 48 k-points): from 12 s (bands at 256 k-points) to 21 s (bands at 288 k-points) on 16 vCPUs (Intel Xeon), summing to 58 s.", "BoltzTraP2, band interpolation and Boltzmann transport (9 atoms, 8 bands, 590 irreducible k-points): 20 s on 4 vCPUs (Intel Xeon).", "Together these used 21 vCPU-minutes."]}}